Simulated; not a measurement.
{"formula": "FrPd2Sb", "space_group": "Pmmn", "property": "plasma frequency and Fermi velocity", "method": {"name": "r²SCAN+rVV10", "program": "The DFT code and BoltzTraP2 26.3.1", "known_error": "In our tests on 28 metals, its plasma frequencies missed the measured ones by 13% in the median and were mostly too high, most of all in the magnets Fe and FeSn, at 1.7 and 2.6 times the measured."}, "notes": ["BoltzTraP2 interpolated the bands from 400 irreducible k-points. The sums over the Fermi surface are at 300 K, without spin–orbit coupling. The plasma frequency is Drude's, unscreened. All electrons are taken to have one mean free path λ, which isn't calculated. Correlations that make electrons heavier are left out.", "The remaining notes are on the crystal's structure and ground state.", "Nearly all the compounds of Fr from which the hull is built are copies of like elements' compounds, so a missing competing phase is likelier than usual."], "structure": {"origin_choice": 2, "cell": {"a": 4.583, "b": 7.346, "c": 6.994}, "sites": [["Fr", "2a", 0.25, 0.25, 0.1107], ["Pd", "4e", 0.25, 0.0625, 0.5899], ["Sb", "2b", 0.25, 0.75, 0.3998]], "relaxed_in": "r²SCAN+rVV10", "starting_structure": "a guess, made by putting other elements into another crystal's structure, with its cell estimated from like compounds, by learned potentials and a fit to DFT's volumes"}, "values": {"plasma_frequency_eV": 3.68, "rms_fermi_velocity_1e5_m_per_s": 5.86, "resistivity_times_mean_free_path_1e-16_ohm_m2": 27.1, "lowest_plasma_frequency_eV": 0.83, "highest_plasma_frequency_eV": 4.54, "resistivity_times_mean_free_path_along_best_axis_1e-16_ohm_m2": 18.7, "resistivity_times_mean_free_path_along_worst_axis_1e-16_ohm_m2": 143}, "ground_state": {"method": "r²SCAN+rVV10", "program": "dft", "energy_above_hull_meV_per_atom": 0, "magnetic_order": "none"}, "notes_on_the_results": {"notes": ["The plasma frequency is 4.54 eV along b, 4.40 along a and 0.83 along c, with a root mean square of 3.68. On their own k-mesh, these sums have 0.44 states per eV and atom at the Fermi level.", "The resistivity times λ is 18.7 × 10⁻¹⁶ Ω m² along b, 20.0 along a and 143 along c, with a harmonic mean of 27.1."]}, "run_times": {"this_property": ["r²SCAN+rVV10 single point with band energies, 5 runs (8 atoms, 180 k-points): from 11 s (bands at 69 k-points) to 25 s (bands at 320 k-points) on 16 vCPUs (AMD EPYC), summing to 96 s.", "BoltzTraP2, band interpolation and Boltzmann transport, 3 runs (8 atoms, 4 bands): from 4 s (160 irreducible k-points) to 5 s (69 irreducible k-points) on 4 vCPUs (Intel Xeon), summing to 13 s.", "Together these used 26 vCPU-minutes."]}}